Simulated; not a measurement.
{"formula": "Y6Mg23Au", "space_group": "Fm-3m", "property": "orbital make-up of the electronic states", "method": {"name": "r²SCAN, with Löwdin's projections of the states", "program": "our DFT code", "known_error": "In our tests on 61 crystals, our DFT code and VASP agreed within 0.05 eV on a centre and 1 point on a share nine times in ten, but another choice of orbitals often changes a share by 10 to 60% of itself, and typically moves a centre by 0.1 eV, or by 0.3 for an early metal's d and 0.7 for a metal's p."}, "notes": ["Our DFT code projects the states on free atoms' orbitals, made orthogonal by Löwdin's method, and our own script averages over energy, so counts and shares are approximate.", "A shell's centre is the mean energy of the middle 80% of its filled states, over all its element's atoms, and its marks are the means around their 10% and 90% points. Its count includes its share of the bonds, so a formally empty shell has one too.", "Energies are from the Fermi level, and states are counted down to −12 eV, or −17 for Y 4d. A shell may have gaps between its marks, so its centre is a mean and needn't be a level. Weight in a distant band can pull a mark far out, and the centre too.", "Densities of states are of both spins, and are converged to about 5%, except beside narrow peaks and in dips. Those at the Fermi level are averaged over about 0.1 eV, so beside a steep edge they take in its tail.", "The d shell of Y is wide enough to take in part of the neighbours' states, so its weight in the filled states and at the Fermi level can be too high.", "These states are calculated without spin–orbit coupling, which would split Au 5d."], "caution": "Some of these results are doubtful; see the notes after them.", "structure": {"cell": {"a": 14.333}, "sites": [["Y", "24e", 0.2989, 0, 0], ["Mg", "4a", 0, 0, 0], ["Mg", "24d", 0, 0.25, 0.25], ["Mg", "32f", 0.1211, 0.1211, 0.1211], ["Mg", "32f", 0.3307, 0.3307, 0.3307], ["Au", "4b", 0.5, 0.5, 0.5]], "relaxed_in": "r²SCAN", "starting_structure": "a guess, made by putting other elements into another crystal's structure, and relaxing or resizing it with learned potentials"}, "values": {"filled_shells": {"Y 4d": {"electrons_per_atom": 2.5, "centre_eV": -1.24, "lower_mark_eV": -3.9, "upper_mark_eV": -0.1}, "Au 5d": {"electrons_per_atom": 9.5, "centre_eV": -5.34, "lower_mark_eV": -5.5, "upper_mark_eV": -5.2}}, "states_at_the_fermi_level_per_eV_per_atom": 0.75, "mean_states_per_eV_per_atom_in_ranges_from_the_fermi_level": {"−1.5 to 0 eV": 0.56, "−0.3 to 0 eV": 0.7, "0 to 0.3 eV": 0.6, "0 to 1.5 eV": 0.54}, "shares_at_the_fermi_level_percent": {"Y 4d": 52, "the rest": 47}, "states_at_the_fermi_level_per_eV_per_atom_of_its_element": {"Y 4d": 1.98, "Au 5d": 0.085}}, "ground_state": {"method": "r²SCAN", "program": "our DFT code", "energy_above_hull_meV_per_atom": 9, "magnetic_order": "none"}, "notes_on_the_results": {"notes": ["Within 1.5 eV of the Fermi level the density of states, per eV and atom and averaged over about 0.1 eV, is highest (0.81) at −0.10 eV. It stays above half of that from −1.38 to +0.68 eV. Within 1.5 eV of the Fermi level it is lowest (0.36) at +1.25 eV.", "The rest of the states lies in shells that aren't named, such as most elements' outer s, or in no orbital, as between the atoms. At the Fermi level it is so large that the named shells are a poor description. Most metals' empty p shells aren't projected on, so their neighbours' counts and shares take in part of that weight."]}, "run_times": {"this_property": ["Our DFT code, r²SCAN single point with density of states (30 atoms, 5×5×5 k-mesh, 8×8×8 k-mesh for the density of states): 56 s on 16 vCPUs (Intel Xeon)."]}}